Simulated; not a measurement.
{"reaction": "WH2Cp2 + H → WHCp2 + H2", "what": "Abstraction in the gas: H takes H from W.", "abbreviations": {"Cp": "cyclopentadienyl, C5H5"}, "about": "One reaction of two uncharged molecules in the gas. The first is a precursor for atomic layer or chemical vapour deposition, a fragment of one or the product of its earlier exchanges, and the other a co-reactant, etchant, by-product or radical that it may meet. Such reactions run where doses overlap, and are only analogues of those on a surface. The reaction was listed by rule, so the same pair may react faster in another way, and its molecules may never have been made. Each is taken as a monomer, though some, such as BH3 and many of Al's, dimerise. Formulas show which atoms are joined, and no multiple bonds.", "method": {"program": "PySCF 2.15.1, in Gaussian basis sets with density fitting. Elements beyond Kr have scalar-relativistic core potentials, and lighter ones no relativity.", "search": "The learned potential OrbMol-v2 searched each molecule's shapes, conformers and spins. It sought the path from random guesses with the bonds half made, and by drawing the free molecules together, and followed each saddle down on both sides. Isomers of one complex are taken to interconvert freely.", "structures": "The lowest few forms of each molecule and the lowest path's saddles were relaxed in ωB97X-D3(BJ), in def2-TZVP with def2-SVP on C and H. So were that path's intermediates, and the reactants' complex and the deepest one where the potential binds them by over 34 kJ/mol, in one whole spin. That functional also gave the harmonic vibrations (by finite differences), the dipoles, the Mayer bond orders and the Hirshfeld charges, whose free atoms are spherical, spin-restricted Hartree–Fock ones.", "energies": "Single points on those structures in def2-TZVPD, with no counterpoise correction. ωB97M-V is the main method, and each molecule has the spin that is lowest in it. Open shells are unrestricted, and so is a singlet saddle, pair's complex or molecule with a partly filled d shell, where ωB97X-D3(BJ) finds that lower. Those states were tested for stability only in that functional, from which the others start. The d⁰ molecules of Cr, Ru and Os were tested too, unless a doubt says otherwise, but are taken as open shells only where all four functionals prefer that by 8 kJ/mol or more, since exact exchange favours it. Other singlet molecules are restricted and untested. r²SCAN has no exact exchange, and usually puts barriers too low. Spin–orbit coupling is left out, but for the levels of free O, OH and halogen atoms, which are from separate first-order PBE0 runs in our DFT code.", "thermal_terms": "Ideal gases at 1 bar, of rigid rotors with unscaled harmonic vibrations, each in one conformer. The entropy of modes under about 100 cm⁻¹ is damped by Grimme's formula. All the methods share these terms.", "rates": "Transition-state theory from the free reactants over each saddle, with Eckart's tunnelling. That is in series with their meeting, as hard spheres 5 Å across, and with the products' parting, by detailed balance with such a meeting (or for a single product, with its falling apart at kT/h). They're forward rates, in the limit of high pressure, with any complex in a steady state. An error of 10 kJ/mol changes one eightfold at 300 °C. The shared entropies' error can be tenfold too, and isn't in the spread."}, "known_errors": ["Against measurements on small molecules, ωB97M-V missed three of our five marks. Its reaction enthalpies are off by 7 kJ/mol on average (8%) in 27 cases with no transition metal, which passed, and by 20 (24%) in 14 with one, which missed. Its 16 rates of abstraction are off threefold on average, which passed. Its 12 other rates are off twentyfold, and their changes between like cases by 106%, which missed. The worst are its only two of transition metals: Ti(NMe2)4 with NH3 is ten million times too slow, for no known reason, and Fe(CO)4 with H2, which changes spin, 20,000 times too fast. Its 20 activation energies are off by 7 kJ/mol (42%), which missed. In that order CCSD(T), which lacks that Ti case, is off by 6%, 16%, elevenfold, eightfold and 21%. Four more cases have no calculated rate. Nearly all the rates are of silanes and germanes, and none is of Mo, W, Ru, Rh or Ir, nor of an exchange between centres, a silylation, an addition to an oxo or a transfer of O.", "In 47 random cases with a rate, most of them small, a separate search from other random starts gave one over ten times higher in 1 (2%), by 300,000 times, and over ten times lower in 2.", "DFT refines only the potential's lowest saddle for a stage, unless that fails. "], "molecules": {"WH2Cp2": {"spin": "singlet", "reacting_bonds": ["W–H 1.70 Å, order 0.90"], "charges_e": ["W +0.17"], "dipole_D": 1.55, "symmetry_number": 2}, "H": {"spin": "doublet", "dipole_D": 0.0, "symmetry_number": 1}, "WHCp2": {"spin": "doublet", "charges_e": ["W +0.20"], "dipole_D": 1.03, "symmetry_number": 2}, "H2": {"spin": "singlet", "reacting_bonds": ["H–H 0.76 Å, order 1.00"], "dipole_D": 0.0, "symmetry_number": 2}}, "reaction_enthalpy_at_298_K_kJ_mol": {"ωB97M-V": -128.4, "PW6B95-D3(BJ)": -125.7, "PBE0-D3(BJ)": -119.0, "r²SCAN-D4": -127.8, "range": "9.4 kJ/mol, 8% of their mean size", "signs": "agree"}, "of_which_zero_point_kJ_mol": 0.4, "reaction_entropy_at_298_K_J_mol_K": 26.4, "ωB97M-V_reaction_free_energy_at_1_bar_kJ_mol": {"100 °C": -138.0, "200 °C": -140.4, "300 °C": -142.8, "400 °C": -145.1}, "paths": [{"whole_spin": "doublet", "tries": 224, "path": "The lowest found. A lower one may exist.", "stages": [{"saddle_between": "the reactants' complex and the products' complex, by descents in DFT", "imaginary_mode_cm-1": "335i", "enthalpy_over_the_free_reactants_at_298_K_kJ_mol": {"ωB97M-V": -52.1, "PW6B95-D3(BJ)": -53.2, "PBE0-D3(BJ)": -50.0, "r²SCAN-D4": -59.4, "range": "9.4 kJ/mol, 18% of their mean size", "signs": "agree"}, "of_which_zero_point_kJ_mol": 11.3, "entropy_at_298_K_J_mol_K": -81.9, "parting": ["W–H 1.97 Å, order 0.29"], "forming": ["H–H 0.84 Å, order 0.67"], "other_bonds_between_the_two": ["W–H 1.94 Å, order 0.30"], "charge_on_the_first_reactants_atoms_e": -0.01, "spin_on_them": 0.97, "structure_Å": "W 0.00 0.00 0.00; C 1.49 -0.48 -1.59; H 2.36 -1.10 -1.39; C 1.44 0.95 -1.45; H 2.27 1.61 -1.18; C 0.13 1.36 -1.87; H -0.24 2.39 -1.90; C -0.60 0.20 -2.25; H -1.63 0.19 -2.60; C 0.23 -0.94 -2.08; H -0.04 -1.97 -2.32; C 1.25 -0.47 2.01; H 2.26 -0.09 2.17; C 0.07 -0.05 2.70; H -0.02 0.84 3.32; C -1.00 -0.80 2.18; H -2.05 -0.67 2.43; C -0.49 -1.83 1.32; H -1.06 -2.65 0.89; C 0.93 -1.64 1.25; H 1.64 -2.30 0.75; H -0.58 1.71 0.79; H -1.69 0.06 -0.18; H 0.26 1.72 0.87"}], "lowest_complexes_found": [{"what": "the products' complex", "enthalpy_over_the_free_reactants_at_298_K_kJ_mol": {"ωB97M-V": -130.1, "PW6B95-D3(BJ)": -128.0, "PBE0-D3(BJ)": -121.1, "r²SCAN-D4": -128.3, "range": "9.0 kJ/mol, 7% of their mean size", "signs": "agree"}, "entropy_at_298_K_J_mol_K": -48.6, "parting": ["W–H 3.32 Å, order 0.03"], "forming": ["H–H 0.76 Å, order 0.97"], "charge_on_the_first_reactants_atoms_e": 0.01, "spin_on_them": 0.99}]}], "rates": {"°C": [100, 200, 300, 400], "log10_rate_constant_cm3_per_molecule_and_s": {"ωB97M-V": [-8.7, -8.6, -8.6, -8.5], "PW6B95-D3(BJ)": [-8.7, -8.6, -8.6, -8.5], "PBE0-D3(BJ)": [-8.7, -8.6, -8.6, -8.5], "r²SCAN-D4": [-8.7, -8.6, -8.6, -8.5], "range": [0.0, 0.0, 0.0, 0.0]}, "ωB97M-V_log10_chance_per_collision": [0.0, 0.0, 0.0, 0.0], "ωB97M-V_limited_at_300_°C_by": "the reactants' meeting, so this is only a ceiling, and the need to line up can make the real rate far lower", "ωB97M-V_tunnelling_factor_at_the_highest_saddle": [1.0, 1.0, 1.0, 1.0]}, "doubts": ["An open 5d shell has strong spin–orbit coupling, which is left out, and can move these energies by tens of kJ/mol.", "Some of these results are doubtful; see the notes after them."], "notes_on_the_results": {"doubts": ["Its highest saddle lies below the free reactants in electronic energy, where transition-state theory overstates the rate. No barrier was sought on the way into the complex before it."]}, "run_times": ["search over shapes, conformers and spins, with the learned potential OrbMol-v2, 3 runs (2 to 23 atoms): 12 to 240 s each on 4 vCPUs (AMD EPYC, Intel Xeon).", "ωB97X-D3(BJ) relaxations and vibrations, and single points in four functionals, in PySCF, 2 runs (22 to 23 atoms): 2,770 to 3,398 s each on 8 vCPUs (AMD EPYC, Intel Xeon).", "ωB97X-D3(BJ) relaxations and vibrations, and single points in four functionals, in PySCF, 2 runs (1 to 2 atoms): 3 to 8 s each on 4 vCPUs (AMD EPYC).", "search for a reaction's path, with the learned potential OrbMol-v2, 2 runs (24 atoms): 935 to 1,305 s each on 16 vCPUs (AMD EPYC).", "ωB97X-D3(BJ) saddle search and vibrations, and single points in four functionals, in PySCF (24 atoms): 7,942 s on 8 vCPUs (AMD EPYC).", "ωB97X-D3(BJ) relaxation of a complex, its vibrations, and single points in four functionals, in PySCF (24 atoms): 5,214 s on 8 vCPUs (AMD EPYC)."]}